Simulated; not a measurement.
{"reaction": "MoCl5 + cyclo[NHSiH2NHSiH2] → Mo(NHSiH2NHSiH2Cl)Cl4", "site": "cyclo[NHSiH2NHSiH2] stands for a silazane ring of two Si. The surface is silicon nitride.", "what": "Exchange, which opens the ring. It breaks Mo–Cl and Si–N, and makes Mo–N and Si–Cl.", "about": "In area-selective deposition, unwanted growth often starts at a few sites or flaws of the surface that should stay bare. This is one first reaction at such a site, of a precursor, a fragment of one, an inhibitor, a co-reactant or a by-product. The second reactant is a small molecule that stands for one site of a surface, and its other groups only cap the bonds that would go on into the solid. It's free in the gas, so it lacks the solid's stiffness, crowding and neighbouring sites, and a cap that bends round and binds can set a value or a trend. Each molecule is taken as a monomer, though some dimerise, as many of Al's do. The entropies and rates are those of two free molecules, so they don't give a chance of sticking to a surface. The reaction was listed by rule, so the same pair may react faster in another way, and its molecules may never have been made. A complex may be held by a cap, and needn't be the lowest. Formulas show which atoms were joined at the start, and no multiple bonds.", "method": {"program": "PySCF 2.15.1, in Gaussian basis sets with density fitting. Elements beyond Kr have scalar-relativistic core potentials, and lighter ones no relativity.", "search": "The learned potential OrbMol-v2 searched each molecule's shapes, conformers and spins. It sought the path from random guesses with the bonds half made, and by drawing the free molecules together, and followed each saddle down on both sides. Isomers of one complex are taken to interconvert freely.", "structures": "The lowest few forms of each molecule and the lowest path's saddles were relaxed in ωB97X-D3(BJ), in def2-TZVP with def2-SVP on C and H. So were that path's intermediates, and the reactants' complex and the deepest one where the potential binds them by over 34 kJ/mol, in one whole spin. That functional also gave the harmonic vibrations (by finite differences), the dipoles, the Mayer bond orders and the Hirshfeld charges, whose free atoms are spherical, spin-restricted Hartree–Fock ones.", "energies": "Single points on those structures in def2-TZVPD, with no counterpoise correction. ωB97M-V is the main method, and each molecule has the spin that is lowest in it. Open shells are unrestricted, and so is a singlet saddle, pair's complex or molecule with a partly filled d shell, where ωB97X-D3(BJ) finds that lower. Those states were tested for stability only in that functional, from which the others start. The d⁰ molecules of Cr, Ru and Os were tested too, unless a doubt says otherwise, but are taken as open shells only where all four functionals prefer that by 8 kJ/mol or more, since exact exchange favours it. Other singlet molecules are restricted and untested. r²SCAN has no exact exchange, and usually puts barriers too low. Spin–orbit coupling is left out, but for the levels of free O, OH and halogen atoms, which are from separate first-order PBE0 runs in our DFT code.", "thermal_terms": "Ideal gases at 1 bar, of rigid rotors with unscaled harmonic vibrations, each in one conformer. The entropy of modes under about 100 cm⁻¹ is damped by Grimme's formula. All the methods share these terms.", "rates": "Transition-state theory from the free reactants over each saddle, with Eckart's tunnelling. That is in series with their meeting, as hard spheres 5 Å across, and with the products' parting, by detailed balance with such a meeting (or for a single product, with its falling apart at kT/h). They're forward rates, in the limit of high pressure, with any complex in a steady state. An error of 10 kJ/mol changes one eightfold at 300 °C. The shared entropies' error can be tenfold too, and isn't in the spread."}, "known_errors": ["Against measurements on small molecules, ωB97M-V missed three of our five marks. Its reaction enthalpies are off by 7 kJ/mol on average (8%) in 27 cases with no transition metal, which passed, and by 20 (24%) in 14 with one, which missed. Its 16 rates of abstraction are off threefold on average, which passed. Its 12 other rates are off twentyfold, and their changes between like cases by 106%, which missed. The worst are its only two of transition metals: Ti(NMe2)4 with NH3 is ten million times too slow, for no known reason, and Fe(CO)4 with H2, which changes spin, 20,000 times too fast. Its 20 activation energies are off by 7 kJ/mol (42%), which missed. In that order CCSD(T), which lacks that Ti case, is off by 6%, 16%, elevenfold, eightfold and 21%. Four more cases have no calculated rate. Nearly all the rates are of silanes and germanes, and none is of Mo, W, Ru, Rh or Ir, nor of an exchange between centres, a silylation, an addition to an oxo or a transfer of O.", "In 47 random cases with a rate, most of them small, a separate search from other random starts gave one over ten times higher in 1 (2%), by 300,000 times, and over ten times lower in 2.", "DFT refines only the potential's lowest saddle for a stage, unless that fails. ", "No site's model was checked against a measurement on a surface. So a small difference between two sites may be chance."], "molecules": {"MoCl5": {"spin": "doublet", "reacting_bonds": ["Mo–Cl 2.28 Å, order 1.13"], "charges_e": ["Mo +0.65"], "dipole_D": 1.23, "symmetry_number": 2}, "cyclo[NHSiH2NHSiH2]": {"spin": "singlet", "reacting_bonds": ["Si–N 1.73 Å, order 1.05"], "charges_e": ["Si +0.42"], "dipole_D": 0.0, "symmetry_number": 4}, "Mo(NHSiH2NHSiH2Cl)Cl4": {"spin": "doublet", "reacting_bonds": ["Mo–N 1.86 Å, order 1.30", "Si–Cl 2.06 Å, order 1.11"], "charges_e": ["Mo +0.70", "Si +0.39"], "dipole_D": 2.38, "symmetry_number": 1}}, "the_parted_bond_in_the_product": "Mo–Cl 4.49 Å, order 0.00", "reaction_enthalpy_at_298_K_kJ_mol": {"ωB97M-V": -166.0, "PW6B95-D3(BJ)": -155.0, "PBE0-D3(BJ)": -165.0, "r²SCAN-D4": -158.9, "range": "11.0 kJ/mol, 7% of their mean size", "signs": "agree"}, "of_which_zero_point_kJ_mol": 7.0, "reaction_entropy_at_298_K_J_mol_K": -161.5, "ωB97M-V_reaction_free_energy_at_1_bar_kJ_mol": {"100 °C": -104.6, "200 °C": -86.9, "300 °C": -69.2, "400 °C": -51.4}, "paths": [{"whole_spin": "doublet", "tries": 128, "path": "The lowest found. A lower one may exist.", "stages": [{"saddle_between": "the reactants' complex and the product, by descents on the potential, whose saddle is like this one", "imaginary_mode_cm-1": "121i", "enthalpy_over_the_free_reactants_at_298_K_kJ_mol": {"ωB97M-V": -54.5, "PW6B95-D3(BJ)": -58.4, "PBE0-D3(BJ)": -59.5, "r²SCAN-D4": -49.5, "range": "10.0 kJ/mol, 18% of their mean size", "signs": "agree"}, "of_which_zero_point_kJ_mol": 9.8, "entropy_at_298_K_J_mol_K": -199.1, "parting": ["Mo–Cl 2.52 Å, order 0.64", "Si–N 2.01 Å, order 0.60"], "forming": ["Mo–N 2.07 Å, order 0.69", "Si–Cl 2.31 Å, order 0.65"], "charge_on_the_first_reactants_atoms_e": 0.02, "spin_on_them": 1.0, "structure_Å": "Mo 0.00 0.00 0.00; Cl 1.84 1.04 -1.37; Cl -1.44 1.45 -1.03; Cl 1.49 -1.12 1.35; Cl 0.08 -1.49 -1.64; Cl -1.67 -0.65 1.35; N 0.66 1.66 1.04; H 1.33 1.34 1.72; Si 1.57 2.99 -0.16; H 1.86 3.71 -1.44; H 2.83 2.98 0.62; N 0.27 3.98 0.46; H 0.00 4.87 0.09; Si -0.42 2.96 1.63; H -1.87 2.69 1.56; H -0.03 3.21 3.04"}], "lowest_complexes_found": [{"what": "the reactants' complex", "enthalpy_over_the_free_reactants_at_298_K_kJ_mol": {"ωB97M-V": -91.9, "PW6B95-D3(BJ)": -93.6, "PBE0-D3(BJ)": -91.9, "r²SCAN-D4": -82.9, "range": "10.7 kJ/mol, 12% of their mean size", "signs": "agree"}, "entropy_at_298_K_J_mol_K": -183.7, "parting": ["Mo–Cl 2.31 Å, order 1.08", "Si–N 1.81 Å, order 0.84"], "forming": ["Mo–N 2.22 Å, order 0.47", "Si–Cl 3.21 Å, order 0.06"], "charge_on_the_first_reactants_atoms_e": -0.1, "spin_on_them": 0.99}]}], "rates": {"°C": [100, 200, 300, 400], "log10_rate_constant_cm3_per_molecule_and_s": {"ωB97M-V": [-9.7, -10.7, -11.6, -12.2], "PW6B95-D3(BJ)": [-9.6, -10.3, -11.2, -11.9], "PBE0-D3(BJ)": [-9.6, -10.2, -11.1, -11.8], "r²SCAN-D4": [-10.1, -11.2, -12.0, -12.6], "range": [0.5, 1.0, 0.9, 0.8]}, "ωB97M-V_log10_chance_per_collision": [-0.2, -1.2, -2.1, -2.7], "ωB97M-V_limited_at_300_°C_by": "a saddle", "ωB97M-V_tunnelling_factor_at_the_highest_saddle": [1.0, 1.0, 1.0, 1.0]}, "doubts": ["Some of these results are doubtful; see the notes after them."], "notes_on_the_results": {"doubts": ["cyclo[NHSiH2NHSiH2] has an imaginary mode, of 164i cm⁻¹, which is counted as real. A lower structure may lie near.", "Its highest saddle lies below the free reactants in electronic energy, where transition-state theory overstates the rate. No barrier was sought on the way into the complex before it."]}, "run_times": ["search over shapes, conformers and spins, with the learned potential OrbMol-v2, 3 runs (6 to 16 atoms): 19 to 82 s each on 4 vCPUs (AMD EPYC, Intel Xeon).", "ωB97X-D3(BJ) relaxations and vibrations, and single points in four functionals, in PySCF, 2 runs (6 to 16 atoms): 1,621 to 8,805 s each on 16 vCPUs (AMD EPYC).", "ωB97X-D3(BJ) relaxations and vibrations, and single points in four functionals, in PySCF (10 atoms): 187 s on 8 vCPUs (AMD EPYC).", "search for a reaction's path, with the learned potential OrbMol-v2, 2 runs (16 atoms): 361 to 362 s each on 16 vCPUs (AMD EPYC).", "ωB97X-D3(BJ) saddle search and vibrations, and single points in four functionals, in PySCF (16 atoms): 4,834 s on 16 vCPUs (Intel Xeon).", "ωB97X-D3(BJ) relaxation of a complex, its vibrations, and single points in four functionals, in PySCF (16 atoms): 6,044 s on 16 vCPUs (AMD EPYC)."]}